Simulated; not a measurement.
{"material": "P6₃/mmc Ta₂AlC(0001) on Cmcm SnSe(111)", "family": "metals on semiconductors and insulators", "design": {"substrate": "SnSe Cmcm", "film": "Ta2AlC", "fit": 1}, "method": "One abrupt interface between two stoichiometric slabs in vacuum, at 0 K, with the film strained to the substrate. Indices are on the axes of each space group's standard setting. Each crystal was relaxed beforehand in r²SCAN+rVV10 in VASP. The learned potential PET-MAD ranked its faces and endings, and with D3 chose the arrangement, and but for magnetic metals and some other magnets set the film's thinning and inner displacements and each slab's far face, which DFT holds as they are. r²SCAN+rVV10 in our DFT code (PAW, 480 eV, dipole correction) relaxed up to 6 Å on each side of the interface, and the same atoms of each slab alone, for up to three pairs of endings. The values are those of the pair with the highest work of separation less the cost of its two cuts, which is the potential's less what the bare slabs gain in DFT. Band edges are those of the unstrained bulk crystals in HSE06, plus any spin–orbit shift from r²SCAN in VASP, lined up by the atoms' potentials in each slab's middle, and followed to the interface along any field there.", "check_against_measurements": {"summary": "The barriers were compared with published measurements on 249 pairs, whatever face was measured and with a pair's two barriers related by its measured gap, and were 0.45 eV off for electrons and 0.53 for holes (root mean square), with the largest misses on wide gaps. Their differences between two substrates under one metal beat predicting none, though for electrons only narrowly without the gaps of over 5 eV, but those between two metals on one substrate didn't: they were 0.44 eV off against 0.38, though 70% of those measured at 0.2 eV or more had the right sign. The works were compared with those of 62 pairs, mostly from liquid drops on ceramics or glass and then raised by 28% (the median by which the solid metals' calculated surface energies exceed their liquids' measured surface tensions), and were 0.76 J/m² too high on average, most of all on nitrides, SiC and diamond, and their differences were worse than predicting none (1.04 against 0.54 J/m²). The dipole is unchecked. Where two metals' barriers were calculated to differ by 0.65 eV or more, the measured difference was typically a third of that, so a ranking of metals is the calculation's, and may not hold in real contacts. The 25 electron barriers that were calculated at 0.6 eV or less, with 1.5 eV or more for holes, were 0.5 eV too low on average. About a fifth of the library was added after this comparison: most of its magnets, ordered alloys and semimetals, every crystal of over 24 atoms, and those with Pr, Nd or a noble gas. Eleven electron barriers with those metals, seven of them Cr's, were then 0.77 eV off, or 0.43 without Cr on BN, which was 2.2 eV too low. Three more were stopped unfinished.", "properties": {"electron barrier": {"bar": "missed, with an error in a change of substrate of 0.63 eV, against a bar of 0.40 and 1.31 for predicting no change", "least_change_taken_as_resolved": "0.65 eV"}, "hole barrier": {"bar": "missed, with an error in a change of substrate of 0.80 eV, against a bar of 0.40 and 1.71 for predicting no change", "least_change_taken_as_resolved": "0.8 eV"}}, "failed": {"a barrier's change between two metals on one substrate": "an error of 0.44 eV, against a bar of 0.40 and 0.38 for predicting no change", "work of separation": "an error in a change of 1.04 J/m², against a bar of 0.45 and 0.54 for predicting no change"}}, "known_limit": "Against measurements of liquid metals on crystals with a gap, this method's works of separation did worse than predicting no change. They are those of ideal, clean faces, and can be many times the measured ones, above all on diamond, SiC and nitrides. Our DFT code often warns that a k-mesh, which is shifted off Γ, lacks the crystal's symmetry. For 107 bulk crystals with that warning, the HSE06 gaps were within 0.1 eV of VASP's. Its effect on the slabs is untested.", "warnings": ["Nothing tests how far the two crystals would react in time, or whether this interface could be grown. Other faces, endings or oxygen contents can give very different values."], "caution": "Some of these results are doubtful; see the notes after them.", "substrate": {"formula": "SnSe", "space_group": "Cmcm", "lattice_lengths_A": [4.255, 11.738, 4.228], "face": "(111)", "cells_in_the_ending": 1, "outer_planes_before_relaxing": "SnSe, SnSe at 0.7 Å, SnSe at 2.9 Å", "on_the_relaxed_bare_face": "each element's outermost atom lies at a depth of 0.0 Å for Se and 0.0 Å for Sn", "hse06_gap_eV": 0.49, "r2scan_rvv10_gap_without_spin_orbit_coupling_eV": 0.32, "spin_orbit_coupling_included": true, "bare_ionisation_energy_eV": 4.6, "bare_electron_affinity_eV": 4.11}, "film": {"formula": "Ta2AlC", "space_group": "P6_3/mmc", "lattice_lengths_A": [3.068, 3.068, 13.912], "face": "(0001)", "cells_in_the_ending": 1, "outer_planes_before_relaxing": "Ta, C at 1.3 Å, Ta at 2.5 Å", "on_the_relaxed_bare_face": "each element's outermost atom lies at a depth of 0.0 Å for Ta, 1.2 Å for C and 4.8 Å for Al", "note": "The lattice lengths are the unstrained crystal's, and the bare levels the strained film's.", "bare_work_function_eV": 5.21}, "fit": "14 cells of Ta₂AlC(0001) on 3 of SnSe(111), with [11-20] along [10-1], in 109.0 Å² and 208 atoms; the film is strained by −2.2% and −2.3% in the plane and +2.0% along its normal", "values": {"electron_barrier_eV": 0.48, "hole_barrier_eV": 0.01, "work_of_separation_J_per_m2": 3.01, "shortest_distance_across_A": 2.56, "interface_dipole_eV": 0.62}, "standard_errors": {"electron_barrier_eV": 0.2, "hole_barrier_eV": 0.2, "interface_dipole_eV": 0.2}, "definitions": {"electron_barrier_eV": "The substrate's conduction edge less the Fermi level.", "hole_barrier_eV": "The Fermi level less the substrate's valence edge.", "work_of_separation_J_per_m2": "The energy to part the interface into two relaxed slabs, with the film still strained.", "shortest_distance_across_A": "The shortest distance between an atom of the substrate and one of the film.", "interface_dipole_eV": "How far joining raises the film's levels against the substrate's, from where a common vacuum level puts them.", "standard_errors": "Rough allowances for tied endings, a field in a slab, charge in r²SCAN's bands or a semimetal's gap on the k-mesh. They aren't statistical, and leave out the method's own error."}, "search": ["the learned potential PET-MAD, with D3's dispersion, relaxed 32 placings of 2 pairs of endings, and has a work of separation of 3.18 J/m² for this one", "SnSe ends, before relaxing and in one cell of its face, in SnSe, SnSe at 0.7 Å, SnSe at 2.9 Å", "Ta₂AlC ends, before relaxing and in one cell of its face, in Ta, C at 1.3 Å, Ta at 2.5 Å"], "other_endings": [], "bonding": "shortest distance across 2.56 Å (Ta–Se, the film's atom first); contacts within 1.17 times their covalent radii and 0.7 Å of both atoms' shortest: Ta–Se 16.5 per nm² at 2.56–2.79 Å, Ta–Sn 15.6 per nm² at 2.94–3.22 Å", "structure": {"cell_A": [[5.999, 0.0, 0.0], [1.471, 18.172, 0.0], [0.0, 0.0, 50.4]], "symbols": "Sn Se Se Sn Sn Se Se Sn Sn Se Se Sn Sn Se Se Sn Sn Se Se Sn Sn Se Se Sn Sn Se Se Sn Sn Se Se Sn Sn Se Se Sn Sn Se Se Sn Sn Se Se Sn Sn Se Se Sn Sn Se Se Sn Sn Se Se Sn Sn Se Se Sn Sn Se Se Sn Sn Se Se Sn Sn Se Se Sn Sn Se Se Sn Sn Se Se Sn Sn Se Se Sn Sn Se Se Sn Sn Se Se Sn Sn Se Se Sn Al Ta C Ta Al Ta C Ta Al Ta C Ta Al Ta C Ta Al Ta C Ta Al Ta C Ta Al Ta C Ta Al Ta C Ta Al Ta C Ta Al Ta C Ta Al Ta C Ta Al Ta C Ta Al Ta C Ta Al Ta C Ta Al Ta C Ta Al Ta C Ta Al Ta C Ta Al Ta C Ta Al Ta C Ta Al Ta C Ta Al Ta C Ta Al Ta C Ta Al Ta C Ta Al Ta C Ta Al Ta C Ta Al Ta C Ta Al Ta C Ta Al Ta C Ta", "substrate_atoms": 96, "positions_from_the_learned_potential_A": [[5.21, 0.57, 7.59], [2.04, 0.82, 7.53], [5.11, 3.26, 8.11], [1.93, 3.4, 8.22], [0.67, 6.08, 10.24], [5.02, 0.23, 10.34], [2.01, 2.63, 10.92], [5.13, 2.95, 10.89], [3.65, 5.31, 13.27], [0.65, 5.55, 13.33], [5.16, 1.88, 13.94], [2.16, 2.11, 14.0], [0.67, 4.57, 16.18], [3.67, 4.81, 16.24], [2.18, 1.13, 16.85], [5.18, 1.37, 16.91], [3.69, 3.83, 19.09], [0.69, 4.06, 19.15], [5.2, 0.39, 19.76], [2.2, 0.63, 19.82], [0.71, 3.08, 21.99], [3.71, 3.32, 22.05], [0.71, 5.71, 22.66], [3.71, 5.94, 22.72], [3.59, 2.46, 24.75], [0.86, 2.65, 24.87], [3.84, 5.04, 25.46], [0.61, 5.29, 25.48], [2.71, 16.35, 28.45], [5.84, 16.25, 28.89], [2.77, 0.95, 28.96], [5.77, 1.74, 28.41], [3.7, 6.63, 7.59], [6.53, 6.88, 7.53], [3.6, 9.32, 8.11], [6.42, 9.46, 8.22], [5.16, 12.14, 10.24], [3.51, 6.29, 10.34], [6.5, 8.69, 10.92], [3.62, 9.01, 10.89], [2.14, 11.37, 13.27], [5.14, 11.61, 13.33], [3.65, 7.93, 13.94], [6.65, 8.17, 14.0], [5.16, 10.63, 16.18], [2.16, 10.86, 16.24], [0.67, 7.19, 16.85], [3.67, 7.43, 16.91], [2.18, 9.88, 19.09], [5.18, 10.12, 19.15], [3.69, 6.45, 19.76], [0.69, 6.69, 19.82], [5.2, 9.14, 21.99], [2.2, 9.38, 22.05], [5.2, 11.76, 22.66], [2.2, 12.0, 22.72], [2.35, 8.49, 24.78], [5.17, 8.66, 24.88], [2.23, 11.1, 25.44], [5.01, 11.28, 25.52], [1.23, 4.61, 28.52], [4.14, 4.7, 28.95], [5.72, 7.62, 28.87], [2.69, 7.52, 28.34], [2.19, 12.68, 7.59], [5.02, 12.94, 7.53], [2.09, 15.38, 8.11], [4.91, 15.52, 8.22], [2.18, 0.02, 10.24], [2.0, 12.34, 10.34], [4.99, 14.75, 10.92], [2.11, 15.07, 10.89], [6.63, 17.43, 13.27], [3.63, 17.66, 13.33], [2.14, 13.99, 13.94], [5.14, 14.23, 14.0], [3.65, 16.68, 16.18], [6.65, 16.92, 16.24], [5.16, 13.25, 16.85], [2.16, 13.49, 16.91], [6.67, 15.94, 19.09], [3.67, 16.18, 19.15], [2.18, 12.51, 19.76], [5.18, 12.74, 19.82], [3.69, 15.2, 21.99], [6.69, 15.44, 22.05], [3.69, 17.82, 22.66], [6.69, 18.06, 22.72], [6.8, 14.56, 24.79], [3.65, 14.71, 24.89], [6.69, 17.17, 25.43], [3.44, 17.3, 25.6], [4.22, 10.29, 28.45], [1.27, 10.51, 28.9], [4.2, 13.36, 28.88], [1.28, 13.6, 28.29], [4.23, 15.37, 42.87], [2.74, 14.51, 40.62], [4.24, 13.64, 39.34], [4.23, 15.37, 38.05], [2.73, 14.51, 35.79], [4.24, 15.38, 33.5], [4.25, 13.66, 32.24], [2.75, 14.51, 30.9], [5.73, 17.96, 42.87], [4.23, 17.1, 40.62], [5.73, 16.24, 39.34], [5.73, 17.97, 38.05], [4.23, 17.1, 35.79], [5.73, 17.95, 33.54], [5.74, 16.24, 32.2], [4.24, 17.14, 30.86], [5.75, 2.39, 42.87], [4.26, 1.53, 40.62], [5.76, 0.66, 39.34], [5.75, 2.39, 38.05], [4.25, 1.53, 35.79], [5.75, 2.39, 33.58], [5.77, 0.66, 32.28], [4.26, 1.52, 31.04], [7.23, 15.37, 42.87], [5.73, 14.51, 40.62], [1.24, 13.64, 39.34], [7.23, 15.37, 38.05], [5.73, 14.51, 35.79], [7.24, 15.39, 33.52], [1.25, 13.69, 32.25], [5.75, 14.51, 30.87], [2.73, 17.96, 42.87], [7.23, 17.1, 40.62], [2.73, 16.24, 39.34], [2.73, 17.97, 38.05], [7.23, 17.1, 35.79], [2.74, 17.96, 33.55], [2.75, 16.25, 32.21], [7.24, 17.12, 30.95], [2.75, 2.39, 42.87], [1.26, 1.53, 40.62], [2.76, 0.66, 39.34], [2.75, 2.39, 38.05], [1.25, 1.53, 35.79], [2.75, 2.38, 33.58], [2.76, 0.65, 32.28], [1.27, 1.54, 31.01], [4.25, 4.98, 42.87], [2.75, 4.12, 40.62], [4.25, 3.26, 39.34], [4.25, 4.99, 38.05], [2.75, 4.12, 35.79], [4.26, 5.01, 33.54], [4.25, 3.25, 32.3], [2.74, 4.11, 31.06], [5.75, 7.58, 42.87], [4.25, 6.72, 40.62], [5.75, 5.85, 39.34], [5.74, 7.58, 38.05], [4.25, 6.72, 35.79], [5.74, 7.59, 33.48], [5.74, 5.85, 32.21], [4.25, 6.69, 30.88], [1.25, 4.98, 42.87], [5.75, 4.12, 40.62], [1.26, 3.26, 39.34], [1.25, 4.99, 38.05], [5.75, 4.12, 35.79], [1.23, 5.01, 33.53], [1.25, 3.25, 32.31], [5.75, 4.08, 30.97], [2.75, 7.58, 42.87], [1.25, 6.72, 40.62], [2.75, 5.85, 39.34], [2.75, 7.58, 38.05], [1.25, 6.72, 35.79], [2.75, 7.59, 33.47], [2.75, 5.84, 32.22], [1.23, 6.71, 30.89], [4.24, 10.17, 42.87], [2.74, 9.31, 40.62], [4.25, 8.45, 39.34], [4.24, 10.18, 38.05], [2.74, 9.31, 35.79], [4.25, 10.16, 33.51], [4.25, 8.45, 32.18], [2.74, 9.34, 30.9], [5.74, 12.77, 42.87], [4.24, 11.91, 40.62], [5.74, 11.05, 39.34], [5.74, 12.78, 38.05], [4.24, 11.91, 35.79], [5.74, 12.8, 33.54], [5.76, 11.06, 32.25], [4.25, 11.92, 31.02], [1.24, 10.17, 42.87], [5.74, 9.31, 40.62], [1.25, 8.45, 39.34], [1.24, 10.18, 38.05], [5.74, 9.31, 35.79], [1.25, 10.17, 33.53], [1.25, 8.45, 32.19], [5.77, 9.34, 30.89], [2.74, 12.77, 42.87], [1.24, 11.91, 40.62], [2.74, 11.05, 39.34], [2.74, 12.78, 38.05], [1.24, 11.91, 35.79], [2.75, 12.8, 33.54], [2.74, 11.05, 32.25], [1.25, 11.95, 31.02]], "relaxed_positions_A": [[5.21, 0.57, 7.59], [2.04, 0.82, 7.53], [5.11, 3.26, 8.11], [1.93, 3.4, 8.22], [0.67, 6.08, 10.24], [5.02, 0.23, 10.34], [2.01, 2.63, 10.92], [5.13, 2.95, 10.89], [3.65, 5.31, 13.27], [0.65, 5.55, 13.33], [5.16, 1.88, 13.94], [2.16, 2.11, 14.0], [0.67, 4.57, 16.18], [3.67, 4.81, 16.24], [2.18, 1.13, 16.85], [5.18, 1.37, 16.91], [3.69, 3.83, 19.09], [0.69, 4.06, 19.15], [5.2, 0.39, 19.76], [2.2, 0.63, 19.82], [0.71, 3.08, 21.99], [3.71, 3.32, 22.05], [0.71, 5.71, 22.66], [3.71, 5.94, 22.72], [3.58, 2.47, 24.76], [0.82, 2.63, 24.87], [3.79, 5.04, 25.46], [0.57, 5.25, 25.48], [2.73, 16.29, 28.37], [5.84, 16.24, 28.88], [2.72, 0.91, 28.96], [5.72, 1.76, 28.48], [3.7, 6.63, 7.59], [6.53, 6.88, 7.53], [3.6, 9.32, 8.11], [6.42, 9.46, 8.22], [5.16, 12.14, 10.24], [3.51, 6.29, 10.34], [6.5, 8.69, 10.92], [3.62, 9.01, 10.89], [2.14, 11.37, 13.27], [5.14, 11.61, 13.33], [3.65, 7.93, 13.94], [6.65, 8.17, 14.0], [5.16, 10.63, 16.18], [2.16, 10.86, 16.24], [0.67, 7.19, 16.85], [3.67, 7.43, 16.91], [2.18, 9.88, 19.09], [5.18, 10.12, 19.15], [3.69, 6.45, 19.76], [0.69, 6.69, 19.82], [5.2, 9.14, 21.99], [2.2, 9.38, 22.05], [5.2, 11.76, 22.66], [2.2, 12.0, 22.72], [2.08, 8.5, 24.79], [5.3, 8.66, 24.91], [2.29, 11.09, 25.48], [5.05, 11.27, 25.51], [1.27, 4.54, 28.54], [4.17, 4.64, 28.98], [5.71, 7.56, 28.9], [2.67, 7.48, 28.35], [2.19, 12.68, 7.59], [5.02, 12.94, 7.53], [2.09, 15.38, 8.11], [4.91, 15.52, 8.22], [2.18, 0.02, 10.24], [2.0, 12.34, 10.34], [4.99, 14.75, 10.92], [2.11, 15.07, 10.89], [6.63, 17.43, 13.27], [3.63, 17.66, 13.33], [2.14, 13.99, 13.94], [5.14, 14.23, 14.0], [3.65, 16.68, 16.18], [6.65, 16.92, 16.24], [5.16, 13.25, 16.85], [2.16, 13.49, 16.91], [6.67, 15.94, 19.09], [3.67, 16.18, 19.15], [2.18, 12.51, 19.76], [5.18, 12.74, 19.82], [3.69, 15.2, 21.99], [6.69, 15.44, 22.05], [3.69, 17.82, 22.66], [6.69, 18.06, 22.72], [6.55, 14.59, 24.79], [3.77, 14.69, 24.9], [6.73, 17.18, 25.45], [3.5, 17.3, 25.52], [4.2, 10.21, 28.41], [1.22, 10.48, 28.94], [4.21, 13.31, 28.86], [1.26, 13.59, 28.28], [4.23, 15.34, 42.86], [2.73, 14.48, 40.62], [4.23, 13.61, 39.34], [4.23, 15.34, 38.04], [2.73, 14.48, 35.78], [4.23, 15.36, 33.51], [4.24, 13.64, 32.23], [2.75, 14.49, 30.93], [5.72, 17.93, 42.86], [4.22, 17.07, 40.62], [5.73, 16.21, 39.34], [5.72, 17.94, 38.04], [4.22, 17.07, 35.78], [5.71, 17.93, 33.55], [5.73, 16.21, 32.21], [4.23, 17.07, 30.87], [5.75, 2.36, 42.86], [4.25, 1.5, 40.62], [5.75, 0.63, 39.34], [5.75, 2.36, 38.04], [4.25, 1.5, 35.78], [5.74, 2.36, 33.57], [5.74, 0.61, 32.29], [4.23, 1.45, 31.05], [7.23, 15.34, 42.86], [5.73, 14.48, 40.62], [1.23, 13.61, 39.34], [7.22, 15.34, 38.04], [5.73, 14.48, 35.78], [7.23, 15.36, 33.52], [1.24, 13.65, 32.25], [5.75, 14.47, 30.87], [2.72, 17.93, 42.86], [7.22, 17.07, 40.62], [2.73, 16.21, 39.34], [2.72, 17.94, 38.04], [7.22, 17.07, 35.78], [2.72, 17.93, 33.56], [2.74, 16.21, 32.22], [7.24, 17.08, 30.96], [2.75, 2.36, 42.86], [1.25, 1.5, 40.62], [2.75, 0.63, 39.34], [2.75, 2.36, 38.04], [1.25, 1.5, 35.78], [2.73, 2.36, 33.57], [2.74, 0.61, 32.28], [1.24, 1.47, 31.02], [4.24, 4.95, 42.86], [2.74, 4.09, 40.62], [4.25, 3.23, 39.34], [4.24, 4.96, 38.04], [2.74, 4.09, 35.78], [4.24, 4.97, 33.52], [4.24, 3.2, 32.29], [2.73, 4.06, 31.07], [5.74, 7.55, 42.86], [4.24, 6.69, 40.62], [5.74, 5.82, 39.34], [5.74, 7.56, 38.04], [4.24, 6.69, 35.78], [5.73, 7.57, 33.48], [5.73, 5.81, 32.2], [4.24, 6.65, 30.89], [1.24, 4.95, 42.86], [5.74, 4.09, 40.62], [1.25, 3.23, 39.34], [1.24, 4.96, 38.04], [5.74, 4.09, 35.78], [1.22, 4.98, 33.52], [1.23, 3.2, 32.29], [5.73, 4.03, 30.99], [2.74, 7.55, 42.86], [1.24, 6.69, 40.62], [2.74, 5.82, 39.34], [2.74, 7.56, 38.04], [1.24, 6.69, 35.78], [2.74, 7.56, 33.47], [2.73, 5.81, 32.21], [1.22, 6.68, 30.91], [4.23, 10.14, 42.86], [2.74, 9.28, 40.62], [4.24, 8.42, 39.34], [4.23, 10.15, 38.04], [2.73, 9.29, 35.78], [4.24, 10.13, 33.5], [4.24, 8.42, 32.17], [2.72, 9.32, 30.91], [5.73, 12.74, 42.86], [4.23, 11.88, 40.62], [5.73, 11.02, 39.34], [5.73, 12.75, 38.04], [4.23, 11.88, 35.78], [5.74, 12.76, 33.54], [5.75, 11.03, 32.24], [4.24, 11.91, 31.04], [1.23, 10.14, 42.86], [5.74, 9.28, 40.62], [1.24, 8.42, 39.34], [1.23, 10.15, 38.04], [5.73, 9.29, 35.78], [1.24, 10.14, 33.52], [1.24, 8.42, 32.2], [5.76, 9.3, 30.9], [2.73, 12.74, 42.86], [1.23, 11.88, 40.62], [2.73, 11.02, 39.34], [2.73, 12.75, 38.04], [1.23, 11.88, 35.78], [2.74, 12.76, 33.53], [2.74, 11.03, 32.25], [1.24, 11.93, 31.04]], "largest_force_eV_per_A": 0.02}, "notes_on_the_results": {"warnings": ["The Fermi level has reached r²SCAN's own valence band, whose carriers hold it back, so the barriers are less sure. The edges are read just behind the relaxed atoms.", "The joined cell has rearranged, moving an atom of Se in SnSe by 4.0 Å, and another search could end elsewhere."]}, "run_times": ["structure search with the learned potential PET-MAD and D3 (208 atoms): 490 s on 16 vCPUs (AMD EPYC).", "r²SCAN+rVV10 potentials and edges of a bulk crystal in our DFT code (4 atoms): 6 s on 16 vCPUs (AMD EPYC).", "HSE06 band edges of a bulk crystal in our DFT code (4 atoms): 9 s on 16 vCPUs (AMD EPYC).", "r²SCAN+rVV10 relaxation of a slab in our DFT code, 3 runs (96 to 208 atoms): 129 to 1,600 s each on 16 vCPUs (Intel Xeon).", "r²SCAN+rVV10 single point of a slab in our DFT code (208 atoms): 341 s on 60 vCPUs (Intel Xeon).", "r²SCAN+rVV10 single point of a slab in our DFT code, 2 runs (96 to 112 atoms): 164 to 202 s each on 16 vCPUs (AMD EPYC, Intel Xeon)."]}